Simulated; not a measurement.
{"formula": "Rb2Al2Si3S10", "space_group": "Fdd2", "property": "Bader charges", "method": {"name": "r²SCAN+rVV10, with Bader's analysis of the density", "program": "our DFT code", "known_error": "In our tests on over 100 crystals, our DFT code's and VASP's mean charges of an element differed by 0.01 e in the median, and by about 0.3 e at most, in perchlorates, where our DFT code's match a calculation with all the electrons."}, "notes": ["Sites are numbered by element in the order of the structure's list, and are given only where an element's atoms differ by 0.05 e or more.", "A Bader charge is not an oxidation state: in a salt it's usually smaller, and in an alloy it also counts how the atoms share the space.", "Our own script averages the atoms' charges, and gives any maximum of the density on a bond between two like atoms of a non-metal or metalloid to those atoms.", "The remaining notes are on the crystal's structure and ground state.", "The gap in r²SCAN+rVV10 is typically 20 to 30% too narrow, by our tests."], "structure": {"cell": {"a": 20.389, "b": 22.628, "c": 7.513}, "sites": [["Rb", "16b", 0.0529, 0.1852, 0], ["Al", "16b", 0.0418, 0.0878, 0.4865], ["Si", "8a", 0, 0, 0.8738], ["Si", "16b", 0.1037, 0.4648, 0.7494], ["S", "16b", 0.0514, 0.4327, 0.519], ["S", "16b", 0.0461, 0.1888, 0.4759], ["S", "16b", 0.0679, 0.4201, 0.9744], ["S", "16b", 0.0748, 0.0511, 0.7507], ["S", "16b", 0.1064, 0.0581, 0.261]], "relaxed_in": "r²SCAN+rVV10", "starting_structure": "a guess, made by putting other elements into another crystal's structure, and relaxing or resizing it with learned potentials"}, "values": {"mean_charges_e": {"Rb": 0.86, "Al": 2.34, "Si": 2.7, "S": -1.45}, "charges_of_unlike_sites_e": {"S1": -1.4, "S2": -1.47, "S3": -1.47, "S4": -1.45, "S5": -1.47}, "mean_basin_volumes_Å3": {"Rb": 29.5, "Al": 5.3, "Si": 5.8, "S": 33.7}}, "ground_state": {"method": "r²SCAN+rVV10", "program": "our DFT code", "energy_above_hull_meV_per_atom": 22, "magnetic_order": "none"}, "notes_on_the_results": {"notes": ["The basins leave out 2% of the cell, where the density is under 0.001 electrons per bohr³."]}, "run_times": {"this_property": ["Our DFT code, r²SCAN+rVV10 single point with Bader charges (34 atoms, 48 k-points): 38 s on 16 vCPUs (Intel Xeon)."]}}